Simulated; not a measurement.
{"subject": "a clean grain boundary", "material": "NiSi (MnP type)", "boundary": "(111) twin boundary", "method": "Plane-wave PAW DFT in our DFT code, at 0 K, without vibrations or spin–orbit coupling. The cell is a periodic bicrystal of 80 atoms, with two equivalent boundaries about 13 Å apart. r²SCAN relaxed its atoms (to 0.01 eV/Å, from a shaken start in place of the program's test for saddles) and its third vector, with the other two held at r²SCAN's bulk lattice. The boundary's energy is the bicrystal's excess over the perfect crystal, on the same k-points in the plane. The work of separation is the energy to part one boundary into two faces in the same repeat, so it has no plastic work and no larger reconstruction. The faces are as the cut leaves them, and may keep part of the boundary. r²SCAN relaxed the faces on a coarser mesh, and their energy is on the bicrystal's. The values in PBEsol and RPBE are single points on r²SCAN's structures, scaled evenly to each method's own bulk volume. The bicrystal's mesh has 84 k-points, a Gaussian smearing of 0.15 eV is extrapolated to none, and the smooth cutoff's middle is 480 eV in r²SCAN, 450 eV in PBEsol and 450 eV in RPBE. The search for lower electronic states was on for these energies.", "search": "Potentials only proposed the structures. 1,863 trials, many with annealing, varied the grains' slide and the boundary's number of atoms, in repeats of up to 2 coincidence cells, at the crystal's own composition. Most ran on the learned potential NEP89, and the learned potential PET-MAD ranked the best. The first two searches, which were independent, ended on the same energy. r²SCAN relaxed 5 candidates, and this is the lowest that ended soundly, or the simplest within 0.003 J/m² plus 0.7% of it. The cut is the weakest that the potential found among 78 flat and wavy ones, with the two weakest compared in r²SCAN.", "lab_check": "Our energies of conducting compounds' boundaries have no lab check, as we found no usable measurement.", "our_tests": "These are of samples from all our crystals. Of 62 boundaries searched again, about three times as long and from other seeds, 4 fell by 3 to 5% in energy and no other by over 1%. In 30, grains 1.7 times as thick changed the energy by 1.3% on average (at most 6.5%), and the excess volume by 0.03 Å (10% of its mean). Relaxing 13 again, with no symmetry and the program's own tolerances and test for saddles, left 12 within 0.5%, while one grain of the other transformed. On six, VASP's r²SCAN was within 3% of our DFT code's in the work of separation, and in the energy within 4%, or 0.003 J/m² for a twin of 0.02.", "doubts": ["Its work of separation is an upper bound, as a larger repeat or a further search may find a weaker cut."], "geometry": {"relation": "The upper grain is the lower one turned by 180° about the boundary's normal.", "disorientation_deg": 83, "lower_grain's_directions": {"x": "[1-10]"}, "r²SCAN_lattice_constants_A": [5.111, 3.345, 5.569], "space_group": "Pnma", "in_series": ["twins by 180° about the boundary's normal"]}, "boundary_energy_J_m2": {"r²SCAN": 0.748, "PBEsol": 0.825, "RPBE": 0.652}, "work_of_separation_J_m2": {"r²SCAN": 3.09, "PBEsol": 3.27, "RPBE": 2.44}, "agreement": "The methods agree on the sign of the boundary's energy, and span 23% of r²SCAN's value. The methods agree on the sign of the work of separation, and span 27% of r²SCAN's value.", "r²SCAN_form": {"about": "A bond joins unlike atoms within 2.94 Å, so any between like atoms go uncounted. An atom is disturbed if its nearest shells, of twelve or more atoms, lie, as a root mean square, over a tenth of the shortest bond from their places in either grain. A hole's radius is the distance from its middle to the nearest nucleus. Counts are for one boundary.", "excess_volume_A3_per_A2": 0.21, "repeat_in_coincidence_cells": 1, "repeat's_area_A2": 38.1, "the_boundary's_plane_is": "a mirror", "disturbed_atoms_per_nm2": 36.8, "net_bonds_missing_per_nm2": 10.5, "bonds_cut_in_separation_per_nm2": 15.8, "shortest_distances_A": {"bicrystal": {"Ni–Ni": 2.59, "Ni–Si": 2.23, "Si–Si": 2.27}, "bulk": {"Ni–Ni": 2.64, "Ni–Si": 2.26, "Si–Si": 2.65}}, "roomiest_hole's_radius_A": {"bicrystal": 2.15, "bulk": 1.93}}, "r²SCAN_sites": {"about": "The 9 most disturbed of the boundary's unlike sites, and then the bulk's.", "columns": ["element", "height_over_the_boundary_A", "in_each_repeat", "bonds", "shortest_bond_A", "mean_bond_A", "voronoi_volume_A3"], "rows": [["Ni", 0.0, 1, 6, 2.28, 2.31, 11.6], ["Ni", 0.0, 1, 6, 2.33, 2.43, 12.9], ["Ni", 1.3, 2, 5, 2.23, 2.29, 11.9], ["Si", 1.13, 2, 5, 2.24, 2.35, 12.8], ["Si", 1.33, 2, 5, 2.24, 2.31, 13.1], ["Ni", 1.55, 2, 5, 2.32, 2.34, 12.7], ["Si", 1.3, 2, 6, 2.32, 2.35, 12.5], ["Si", 1.65, 2, 6, 2.32, 2.35, 12.5], ["Ni", 2.76, 2, 6, 2.27, 2.32, 11.3], ["Ni", "bulk", null, 6, 2.26, 2.34, 11.5], ["Si", "bulk", null, 6, 2.26, 2.34, 12.3]]}, "r²SCAN_other_forms": [{"repeat_in_coincidence_cells": 1, "boundary_energy_J_m2": 0.841, "excess_volume_A3_per_A2": 0.03}, {"repeat_in_coincidence_cells": 1, "boundary_energy_J_m2": 0.85, "excess_volume_A3_per_A2": 0.08}], "r²SCAN_structure": {"about": "The relaxed bicrystal, in Cartesian Å. One boundary lies at z = 12.71, and the other at about 0.", "cell": [[6.108, 0.0, 0.0], [-1.831, 6.233, 0.0], [0.0, 0.0, 25.423]], "atoms": ["Ni -0.79 5.01 0.00", "Ni 0.10 1.31 0.00", "Si 3.91 1.01 1.13", "Si -0.04 3.25 1.30", "Ni 2.18 2.55 1.30", "Si 3.63 4.26 1.33", "Ni 1.40 5.04 1.55", "Si 1.50 0.35 1.65", "Ni 5.39 0.01 2.49", "Ni 4.41 2.53 2.76", "Si 2.14 2.18 3.50", "Ni 0.43 3.70 3.67", "Si 1.82 5.48 3.81", "Si 4.28 4.50 3.89", "Ni 1.42 0.01 4.00", "Si -0.31 1.54 4.25", "Ni 3.55 1.25 4.99", "Ni 2.57 3.74 5.24", "Si 0.31 3.44 5.96", "Ni -1.40 4.97 6.17", "Si 1.82 0.50 6.32", "Si 2.45 5.73 6.40", "Ni 5.68 1.27 6.54", "Si 3.97 2.80 6.75", "Ni 1.71 2.49 7.47", "Ni 0.73 4.98 7.72", "Si 4.58 4.70 8.46", "Ni 2.86 6.22 8.71", "Si -0.01 1.73 8.82", "Si 2.46 0.75 8.90", "Ni 3.85 2.54 9.04", "Si 2.14 4.06 9.21", "Ni -0.13 3.71 9.95", "Ni -1.11 6.22 10.22", "Si 2.78 5.88 11.06", "Ni 2.87 1.19 11.16", "Si 0.65 1.97 11.38", "Si 4.31 2.99 11.41", "Ni 2.10 3.68 11.41", "Si 0.37 5.22 11.58", "Ni 5.07 1.22 12.71", "Ni 4.17 4.92 12.71", "Si 0.37 5.22 13.84", "Si 4.31 2.99 14.01", "Ni 2.10 3.68 14.01", "Si 0.65 1.97 14.04", "Ni 2.87 1.19 14.26", "Si 2.78 5.88 14.36", "Ni -1.11 6.22 15.20", "Ni -0.13 3.71 15.47", "Si 2.14 4.06 16.21", "Ni 3.85 2.54 16.38", "Si 2.46 0.75 16.52", "Si -0.01 1.73 16.60", "Ni 2.86 6.22 16.71", "Si 4.58 4.70 16.96", "Ni 0.73 4.98 17.70", "Ni 1.71 2.49 17.95", "Si 3.97 2.80 18.67", "Ni 5.68 1.27 18.88", "Si 2.45 5.73 19.03", "Si 1.82 0.50 19.11", "Ni -1.40 4.97 19.25", "Si 0.31 3.44 19.46", "Ni 2.57 3.74 20.18", "Ni 3.55 1.25 20.43", "Si -0.31 1.54 21.17", "Ni 1.42 0.01 21.42", "Si 4.28 4.50 21.53", "Si 1.82 5.48 21.62", "Ni 0.43 3.70 21.75", "Si 2.14 2.18 21.92", "Ni 4.41 2.53 22.67", "Ni 5.39 0.01 22.94", "Si 1.50 0.35 23.77", "Ni 1.40 5.04 23.87", "Si 3.63 4.26 24.09", "Si -0.04 3.25 24.12", "Ni 2.18 2.55 24.12", "Si 3.91 1.01 24.29"]}, "run_times": ["search for the boundary's low forms, on the learned potential NEP89 (in LAMMPS) and the learned potential PET-MAD, 2 runs: 1,171 to 1,245 s each on 16 vCPUs (AMD EPYC).", "r²SCAN relaxation of the bulk, in our DFT code (8 atoms): 140 s on 16 vCPUs (AMD EPYC).", "r²SCAN relaxation of one form of the boundary, with single points of it and of the perfect crystal, in our DFT code, 4 runs (80 atoms): 154 to 212 s each on 16 vCPUs (AMD EPYC).", "r²SCAN relaxation of one form of the boundary, with single points of it and of the perfect crystal, in our DFT code (160 atoms): 250 s on 32 vCPUs (AMD EPYC).", "choice of the supercell (240 atoms): 2 s on 16 vCPUs (AMD EPYC).", "r²SCAN relaxation of the boundary's supercell, in our DFT code, 2 runs (240 atoms): 36 to 78 s each on 32 vCPUs (AMD EPYC).", "search for the weakest cut, on the learned potential PET-MAD (80 atoms): 79 s on 16 vCPUs (AMD EPYC).", "r²SCAN relaxation and single point of the cleaved cell, in our DFT code, 2 runs (80 atoms): 647 to 669 s each on 16 vCPUs (AMD EPYC).", "r²SCAN single points of the bicrystal and the perfect crystal, in our DFT code, 3 runs (80 atoms): 376 to 431 s each on 16 vCPUs (AMD EPYC).", "PBEsol relaxation of the bulk, in our DFT code (8 atoms): 64 s on 16 vCPUs (AMD EPYC).", "PBEsol single points of the bicrystal and the perfect crystal, in our DFT code (80 atoms): 179 s on 16 vCPUs (AMD EPYC).", "PBEsol single point of the cleaved cell, in our DFT code (80 atoms): 241 s on 16 vCPUs (AMD EPYC).", "RPBE relaxation of the bulk, in our DFT code (8 atoms): 64 s on 16 vCPUs (AMD EPYC).", "RPBE single points of the bicrystal and the perfect crystal, in our DFT code (80 atoms): 161 s on 16 vCPUs (AMD EPYC).", "RPBE single point of the cleaved cell, in our DFT code (80 atoms): 237 s on 16 vCPUs (AMD EPYC)."]}